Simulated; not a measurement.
{"series": "Adsorption of RuCp2 on H-ended Si", "what_changes": "the face", "about": "These values are gathered from the members' own records, and the series may have further members that aren't given here. A pair of members is compared in the methods that have both. The methods disagree on it if two put it in opposite orders, each by more than any stated margin, and it's otherwise too close to tell if one is within that margin. Signs are counted likewise. A percentage is null where the mean size is within the margin. Agreement between methods doesn't show that they're right.", "quantities": [{"quantity": "adsorption energy, in eV", "methods_and_checks": ["Plane-wave PAW DFT, with one adsorbate in a periodic slab's cell. A learned potential proposed the poses, r²SCAN+rVV10 relaxed the best, and the other functionals took its lowest structure, which they relaxed again on metals and left as it was elsewhere, so another form may be lower in them. Each value is for the lowest structure found in which the adsorbate stays whole, counted from the clean slab and the free adsorbate, and is negative for binding. A member that reacted in every start, or in effect in its lowest structure, is missing. Reactions weren't searched for and no barrier was calculated, so a member with no remark on a lower product may be only metastable too. Members can also differ in their cell, as each one's coverage shows, and unlike surfaces in their slab's thickness and in how fully they're ended."], "members": [{"member": "Si(100)-(2×1), with one H on each dimer atom", "note": "0.8 per nm²; no bond to the surface; its class is unchecked against measurements", "r²SCAN+rVV10": -0.53, "rev-vdW-DF2": -0.51, "RPBE-D3": -0.5, "HSE06-D3": -0.65, "ωB97M-V": -0.64}, {"member": "Si(110), with one H on each top Si atom", "note": "0.8 per nm²; no bond to the surface; its class is unchecked against measurements", "r²SCAN+rVV10": -0.4, "rev-vdW-DF2": -0.38, "RPBE-D3": -0.4, "HSE06-D3": -0.5, "ωB97M-V": -0.49}, {"member": "Si(111), with one H on each top Si atom", "note": "0.9 per nm²; no bond to the surface; its class is unchecked against measurements", "r²SCAN+rVV10": -0.39, "rev-vdW-DF2": -0.39, "RPBE-D3": -0.42, "HSE06-D3": -0.53, "ωB97M-V": -0.49}], "agreement": {"margin": 0.05, "all methods": {"on_each_member's_sign": {"agree": 3, "disagree": 0}, "on_each_pair's_order": {"agree": 2, "disagree": 0, "too_close_to_tell": 1}}, "rev-vdW-DF2 against r²SCAN+rVV10": {"on_each_member's_sign": {"agree": 3, "disagree": 0}, "on_each_pair's_order": {"agree": 2, "disagree": 0, "too_close_to_tell": 1}, "mean_difference": 0.0133, "mean_absolute_difference_as_percent_of_the_mean_size": 3.0, "mean_absolute_difference_in_changes_between_members_as_percent_of_their_mean_size": 14.3}, "RPBE-D3 against r²SCAN+rVV10": {"on_each_member's_sign": {"agree": 3, "disagree": 0}, "on_each_pair's_order": {"agree": 2, "disagree": 0, "too_close_to_tell": 1}, "mean_difference": 0.0, "mean_absolute_difference_as_percent_of_the_mean_size": 4.5, "mean_absolute_difference_in_changes_between_members_as_percent_of_their_mean_size": 42.9}, "HSE06-D3 against r²SCAN+rVV10": {"on_each_member's_sign": {"agree": 3, "disagree": 0}, "on_each_pair's_order": {"agree": 2, "disagree": 0, "too_close_to_tell": 1}, "mean_difference": -0.12, "mean_absolute_difference_as_percent_of_the_mean_size": 27.3, "mean_absolute_difference_in_changes_between_members_as_percent_of_their_mean_size": 28.6}, "ωB97M-V against r²SCAN+rVV10": {"on_each_member's_sign": {"agree": 3, "disagree": 0}, "on_each_pair's_order": {"agree": 2, "disagree": 0, "too_close_to_tell": 1}, "mean_difference": -0.1, "mean_absolute_difference_as_percent_of_the_mean_size": 22.7, "mean_absolute_difference_in_changes_between_members_as_percent_of_their_mean_size": 14.3}}}]}